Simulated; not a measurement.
{"property": "how strain changes a point defect's energies", "host": "silicon", "formula": "Si", "defect": "In on a site of Si paired with In on a site of Si", "symbol": "In_Si–In_Si", "method": "Plane-wave PAW DFT, in a supercell of 256 sites with one k-point away from Γ, Gaussian smearing of 0.01 eV and no symmetry, at 0 K and without vibrations, dispersion or spin–orbit coupling. Each charge starts from its own lowest site, structure and spin, which a search of many sites, rebonded shapes and random moves had found in r²SCAN and HSE06, without strain and with an older build. HSE06 relaxed the atoms to 0.005 eV/Å without strain, and to 0.01 at each strain of the series. DD-r²SCAN and r²SCAN each moved the atoms again, without strain. Each method has its own lattice and elastic constants, and its cutoff's middle is 390 eV in HSE06, 450 eV in DD-r²SCAN and 450 eV in r²SCAN. DD-r²SCAN is a dielectric-dependent global hybrid on r²SCAN, whose 8.5% of exact exchange is the inverse of r²SCAN's optical permittivity. G₀W₀ gives only the slope of the host's gap, on r²SCAN's orbitals and lattice and among 6×6×6 k-points, and warned that its gap or screening isn't converged. Each relaxed cell was searched for lower electronic states, with an open shell's net spin held. A strained one starts from the unstrained structure and magnetic order, so another form may come lower under strain. Dipoles come from the stress less the perfect supercell's, averaged over the defect's own symmetry. Charged formation energies have Kumagai and Oba's correction, with r²SCAN's static permittivity and its slope in the strain. Their dipoles take the band edge's own slope, in place of the program's estimated offset.", "known_error": "Against measurements, and as a share of their mean size, HSE06 missed the volumes of 12 dopants in Si, Ge, GaAs and diamond by 20% on average, the pressure shifts of 16 levels in Si, Ge, GaAs and InP by 19%, and the traceless dipoles of 6 defects in Si and diamond by 26%, with every clear sign right. Most of those levels' shifts are largely the band's own. No other host was checked, and so no oxide or nitride.", "definitions": "Strain and stress are positive in tension. The conventional cell's a lies along x and its b in the plane of x and y, and tensors are listed as xx, yy, zz, yz, xz and xy. The elastic dipole is minus the formation energy's slope in the strain, with the atoms' chemical potentials fixed. The relaxation volume is that energy's slope in the pressure, where 1 Å³ is 6.24 meV/GPa. It's the crystal's change of volume at a fixed number of sites. An atom's listed neighbours are only its nearest, and may leave out bonds that are over about a tenth longer. A charged defect's values depend on where its electrons go, and have the Fermi level tied to the valence band's top unless they name the conduction band. Where a strain splits either edge, dipoles and slopes take its mean, while the series takes the highest valence state and the lowest conduction one. Under biaxial strain the crystal is a film on the named plane with a free face, and under uniaxial stress a bar along the named direction with free sides, both by linear elasticity. Slopes are for the printed orientation under each equivalent plane or direction. The series takes at each sign the one that lowers the energy most, as if the defect could turn. Each charge is oriented and turned by itself, so the difference of two charges' printed slopes needn't be a level's.", "notes": [], "host_crystal": {"space_group": "Fd-3m", "a_b_c_Å": {"HSE06": [5.439, 5.439, 5.439], "DD-r²SCAN": [5.438, 5.438, 5.438], "r²SCAN": [5.444, 5.444, 5.444]}, "volume_per_atom_Å3": {"HSE06": 20.11, "DD-r²SCAN": 20.1, "r²SCAN": 20.17}, "bulk_modulus_GPa": {"HSE06": 98, "DD-r²SCAN": 99, "r²SCAN": 97}, "elastic_constants_in_HSE06_GPa": {"C11": 169, "C12": 63, "C44": 81}, "band_gap_eV": {"HSE06": 1.14, "DD-r²SCAN": 1.13, "r²SCAN": 0.77}, "gap_under_pressure_meV_per_GPa": {"HSE06": -17.8, "DD-r²SCAN": -17.0, "r²SCAN": -17.7, "G₀W₀": -15.4}, "dipole_to_add_per_unit_charge_for_the_conduction_band_in_HSE06_eV": [-1.7, -1.7, -1.7, 0.0, 0.0, 0.0]}, "states": [{"charge": 0, "net_spin_μB": 0, "structure_in_HSE06": {"point_group_within_0.04_Å": "-3m", "in_words": "One In has 3 Si at 2.50 Å and 1 In at 3.06 Å, and lies 0.35 Å from a site of Si, which in the perfect crystal has 4 neighbours at a mean 2.35 Å. A second has the same distances.", "nearest_atoms_Å": ["In -0.88 0.88 0.88", "In 0.88 -0.88 -0.88", "Si 0.88 2.13 2.13", "Si -0.88 -2.13 -2.13", "Si 2.14 0.88 -2.14", "Si -2.13 2.13 -0.88", "Si 2.13 -2.13 0.88", "Si -2.14 -0.88 2.14"]}, "Bader_charges_and_volumes_in_HSE06": "In +0.29 e and 24.9 Å³; In +0.29 e and 24.9 Å³", "elastic_dipole_eV": {"HSE06": [14.1, 14.1, 14.1, -5.1, 5.1, 5.1], "DD-r²SCAN": [14.0, 14.0, 14.0, -5.3, 5.3, 5.3], "r²SCAN": [13.7, 13.7, 13.7, -5.3, 5.3, 5.3]}, "relaxation_volume_Å3": {"HSE06": 23.1, "DD-r²SCAN": 22.6, "r²SCAN": 22.6}, "slopes_of_the_formation_energy": {"meV_per_%_of_biaxial_strain": {"(0 0 1), (0 1 0), (1 0 0)": {"HSE06": -177, "DD-r²SCAN": -177, "r²SCAN": -173}}, "meV_per_%_of_strain_under_uniaxial_stress": {"[1 1 0], [1 0 1], [0 1 -1]": {"HSE06": -137, "DD-r²SCAN": -139, "r²SCAN": -137}, "[1 -1 0], [1 0 -1], [0 1 1]": {"HSE06": -29, "DD-r²SCAN": -27, "r²SCAN": -25}}}}, {"charge": -1, "net_spin_μB": 1, "structure_in_HSE06": {"point_group_within_0.04_Å": "-3m", "in_words": "One In has 3 Si at 2.50 Å and 1 In at 2.80 Å, and lies 0.22 Å from a site of Si, which in the perfect crystal has 4 neighbours at a mean 2.35 Å. One In has 3 Si at 2.50 Å and 1 In at 2.80 Å, and lies 0.23 Å from a site of Si, which in the perfect crystal has 4 neighbours at a mean 2.35 Å. The largest moments, in μB, are 0.23 on In and 0.23 on In.", "nearest_atoms_Å": ["In -0.81 0.81 0.81", "In 0.81 -0.81 -0.81", "Si 0.83 2.14 2.14", "Si -0.83 -2.15 -2.15", "Si 2.15 0.83 -2.15", "Si -2.14 2.14 -0.83", "Si 2.15 -2.15 0.83", "Si -2.15 -0.83 2.14"]}, "Bader_charges_and_volumes_in_HSE06": "In +0.22 e and 24.6 Å³; In +0.22 e and 24.6 Å³", "elastic_dipole_eV": {"HSE06": [13.8, 13.8, 13.8, -3.1, 3.1, 3.1], "DD-r²SCAN": [13.7, 13.7, 13.7, -3.1, 3.1, 3.1], "r²SCAN": [13.5, 13.5, 13.5, -3.1, 3.1, 3.1]}, "relaxation_volume_Å3": {"HSE06": 22.5, "DD-r²SCAN": 22.2, "r²SCAN": 22.3}, "relaxation_volume_with_the_Fermi_level_at_the_conduction_band_Å3": {"HSE06": 25.4, "DD-r²SCAN": 25.0, "r²SCAN": 25.1}, "slopes_of_the_formation_energy": {"meV_per_%_of_biaxial_strain": {"(0 0 1), (0 1 0), (1 0 0)": {"HSE06": -173, "DD-r²SCAN": -174, "r²SCAN": -171}}, "meV_per_%_of_strain_under_uniaxial_stress": {"[1 1 0], [1 0 1], [0 1 -1]": {"HSE06": -114, "DD-r²SCAN": -114, "r²SCAN": -113}, "[1 -1 0], [1 0 -1], [0 1 1]": {"HSE06": -49, "DD-r²SCAN": -49, "r²SCAN": -47}}}}], "levels": [{"transition": "(0/-1)", "above_the_valence_band_eV": {"HSE06": 0.81, "DD-r²SCAN": 0.74, "r²SCAN": 0.57}, "growth_of_its_distance_from_the_valence_band_meV_per_GPa": {"HSE06": -3, "DD-r²SCAN": -2, "r²SCAN": -2}, "growth_of_its_distance_from_the_conduction_band_meV_per_GPa": {"HSE06": -14, "DD-r²SCAN": -15, "r²SCAN": -16}}], "agreement_of_the_methods": "Each of the defect's volumes and slopes has 3 methods. Of the 10 that aren't close to zero, they agree on every sign, and their range is a median 2% of the largest size.", "series_in_HSE06": {"hydrostatic_pressure": {"volume_change_%": [-1.5, 0.0, 1.5], "pressure_GPa": [1.52, 0.0, -1.42], "band_gap_eV": [1.109, 1.136, 1.162], "charge_0": {"change_in_formation_energy_meV": [213, 0, -210], "mean_distance_from_In_to_its_3_nearest_Si_Å": [2.487, 2.497, 2.507]}, "charge_-1": {"change_in_formation_energy_meV": [208, 0, -205], "mean_distance_from_In_to_its_3_nearest_Si_Å": [2.489, 2.5, 2.511]}, "(0/-1)_above_the_valence_band_eV": [0.804, 0.809, 0.814]}, "biaxial_strain_on_(0 0 1)_unless_another_is_named": {"strain_%": [-2.0, -1.0, 0.0, 1.0, 2.0], "stress_GPa": [-3.92, -1.9, 0.0, 1.8, 3.49], "volume_change_per_unit_strain": 1.26, "band_gap_eV": [0.89, 1.015, 1.136, 0.965, 0.799], "rise_of_the_valence_top_beyond_its_mean_slope_meV": [97, 46, 0, 86, 169], "what_spin–orbit_coupling_would_add_to_that_rise_meV": [0, 0, 0, -14, -16], "charge_0": {"change_in_formation_energy_meV": [290, 162, 0, -190, -399], "mean_distance_from_In_to_its_3_nearest_Si_Å": [2.483, 2.489, 2.497, 2.506, 2.516]}, "charge_-1": {"change_in_formation_energy_meV": [223, 121, 0, -265, -537], "mean_distance_from_In_to_its_3_nearest_Si_Å": [2.483, 2.492, 2.5, 2.509, 2.519]}, "(0/-1)_above_the_valence_band_eV": [0.742, 0.767, 0.809, 0.734, 0.671]}, "uniaxial_stress_along_[1 1 0]_unless_another_is_named": {"strain_%": [-1.0, 0.0, 1.0], "stress_GPa": [-1.76, 0.0, 1.7], "volume_change_per_unit_strain": 0.59, "band_gap_eV": [1.027, 1.136, 1.048], "rise_of_the_valence_top_beyond_its_mean_slope_meV": [74, 0, 40], "what_spin–orbit_coupling_would_add_to_that_rise_meV": [-13, 0, -5], "charge_0": {"direction": ["[1 -1 0]", null, "[1 1 0]"], "change_in_formation_energy_meV": [14, 0, -137], "mean_distance_from_In_to_its_3_nearest_Si_Å": [2.495, 2.497, 2.503]}, "charge_-1": {"direction": ["[1 -1 0]", null, "[1 1 0]"], "change_in_formation_energy_meV": [-32, 0, -154], "mean_distance_from_In_to_its_3_nearest_Si_Å": [2.497, 2.5, 2.506]}, "(0/-1)_above_the_valence_band_eV": [0.763, 0.809, 0.792]}}, "run_times": ["HSE06 relaxation and search for lower states of the perfect supercell, in the DFT code (256 atoms): 30 s on one H200.", "HSE06 relaxation and search for lower states, in the DFT code, 2 runs (256 atoms): 38 to 40 s each on one H100.", "HSE06 relaxations and searches for lower states under strain of the perfect supercell, in the DFT code, 2 runs (256 atoms): 59 to 105 s each on one H100.", "HSE06 relaxations and searches for lower states under strain of the perfect supercell, in the DFT code, 2 runs (256 atoms): 61 to 65 s each on one H200.", "HSE06 relaxations and searches for lower states under strain, in the DFT code, 2 runs (256 atoms): 238 to 247 s each on one H100.", "DD-r²SCAN relaxation and search for lower states of the perfect supercell, in the DFT code (256 atoms): 47 s on one H200.", "DD-r²SCAN relaxation and search for lower states, in the DFT code, 2 runs (256 atoms): 50 to 56 s each on one H100.", "r²SCAN relaxation and search for lower states of the perfect supercell, in the DFT code (256 atoms): 158 s on 16 vCPUs (AMD EPYC).", "r²SCAN relaxation and search for lower states, in the DFT code, 2 runs (256 atoms): 257 to 303 s each on 16 vCPUs (AMD EPYC, Intel Xeon)."]}